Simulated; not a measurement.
{"formula": "La2MnNi9", "space_group": "P4/mmm", "property": "orbital make-up of the electronic states", "method": {"name": "r²SCAN, with Löwdin's projections of the states", "program": "our DFT code", "known_error": "In our tests on 61 crystals, our DFT code and VASP agreed within 0.05 eV on a centre and 1 point on a share nine times in ten, but another choice of orbitals often changes a share by 10 to 60% of itself, and typically moves a centre by 0.1 eV, or by 0.3 for an early metal's d and 0.7 for a metal's p."}, "notes": ["Our DFT code projects the states on free atoms' orbitals, made orthogonal by Löwdin's method, and our own script averages over energy, so counts and shares are approximate.", "A shell's centre is the mean energy of the middle 80% of its filled states, over all its element's atoms, and its marks are the means around their 10% and 90% points. Its count includes its share of the bonds, so a formally empty shell has one too.", "Energies are from the Fermi level, and states are counted down to −12 eV, or −17 for La 5d. A shell may have gaps between its marks, so its centre is a mean and needn't be a level. Weight in a distant band can pull a mark far out, and the centre too.", "Densities of states are of both spins, and are converged to about 5%, except beside narrow peaks and in dips. Those at the Fermi level are averaged over about 0.1 eV, so beside a steep edge they take in its tail.", "The rest of the states lies in shells that aren't named, such as most elements' outer s, or in no orbital, as between the atoms. Most metals' empty p shells aren't projected on, so their neighbours' counts and shares take in part of that weight.", "The d shell of La is wide enough to take in part of the neighbours' states, so its weight in the filled states and at the Fermi level can be too high.", "The f shell of La is empty in the free atom, so its count is mixed in from other states, and its weight in the filled states and at the Fermi level depends much on the projection.", "The remaining notes are on the crystal's structure and ground state.", "r²SCAN can give a metal moments that are too large, or that the real one lacks, and can choose the wrong order."], "caution": "The crystal's structure or ground state is in some doubt; see the notes after the results.", "structure": {"cell": {"a": 3.844, "c": 11.237}, "sites": [["La", "2g", 0, 0, 0.3224], ["Mn", "1a", 0, 0, 0], ["Ni", "1c", 0.5, 0.5, 0], ["Ni", "2e", 0, 0.5, 0.5], ["Ni", "2h", 0.5, 0.5, 0.3216], ["Ni", "4i", 0, 0.5, 0.1391]], "relaxed_in": "r²SCAN", "starting_structure": "a guess, made by putting other elements into a known structure and scaling its cell"}, "values": {"filled_shells": {"La 5d": {"electrons_per_atom": 2.9, "centre_eV": -2.83, "lower_mark_eV": -4.4, "upper_mark_eV": -0.9}, "La 4f": {"electrons_per_atom": 0.3, "centre_eV": -1.73, "lower_mark_eV": -2.9, "upper_mark_eV": -0.8}, "Mn 3d": {"electrons_per_atom": 5.6, "centre_eV": -2.65, "lower_mark_eV": -4.4, "upper_mark_eV": -0.8}, "Ni 3d": {"electrons_per_atom": 8.9, "centre_eV": -1.76, "lower_mark_eV": -3.3, "upper_mark_eV": -0.7}}, "states_at_the_fermi_level_per_eV_per_atom": 0.62, "mean_states_per_eV_per_atom_in_ranges_from_the_fermi_level": {"−1.5 to 0 eV": 2.24, "−0.3 to 0 eV": 0.75, "0 to 0.3 eV": 0.51, "0 to 1.5 eV": 0.32}, "shares_at_the_fermi_level_percent": {"Ni 3d": 70, "La 5d": 9, "Mn 3d": 4, "La 4f": 1, "the rest": 16}, "states_at_the_fermi_level_per_eV_per_atom_of_its_element": {"La 5d": 0.32, "La 4f": 0.034, "Mn 3d": 0.3, "Ni 3d": 0.58}}, "ground_state": {"method": "r²SCAN", "program": "our DFT code", "energy_above_hull_meV_per_atom": 251, "magnetic_order": "ferromagnetic", "kind_of_order_is_decided_in_this_method": false}, "notes_on_the_results": {"notes": ["Within 1.5 eV of the Fermi level the density of states, per eV and atom and averaged over about 0.1 eV, is highest (4.03) at −1.35 eV. It stays above half of that from −2.58 to −0.73 eV, which reaches beyond those 1.5 eV. Within 1.5 eV of the Fermi level it is lowest (0.15) at +0.85 eV.", "The remaining notes are on the crystal's structure and ground state.", "Another structure of this formula, one built by analogy with a form of La₂Ni₉Al, in space group Cmmm, lies 238 meV per atom below the crystal.", "The magnetic order is undecided, since the lowest states are too close to rank with confidence."]}, "run_times": {"this_property": ["Our DFT code, r²SCAN single point with density of states (12 atoms, 324 k-points, 1,734-point k-mesh for the density of states, spin-polarised): 1.8 min on 16 vCPUs (Intel Xeon)."]}}